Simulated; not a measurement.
{"series": "On bare MgO(100), one Mg atom takes 2 Cl and then one PEt₃ after another", "what_changes": "their number", "about": "These values are gathered from the members' own records, and the series may have further members that aren't given here. A pair of members is compared in the methods that have both. The methods disagree on it if two put it in opposite orders, each by more than any stated margin, and it's otherwise too close to tell if one is within that margin. Signs are counted likewise. A percentage is null where the mean size is within the margin. Agreement between methods doesn't show that they're right.", "quantities": [{"quantity": "the energy to take up the last ligand, in eV", "methods_and_checks": ["A model of a step in thermal atomic layer etching. Materials and reagents are varied systematically, so this pair needn't be a known or workable etch. Each value is the energy of its equation's right side less the left, so a large positive one is a very unfavourable step. What isn't in square brackets is a gas. Each gas is the one written molecule, though some would condense or form dimers, as those of Al and Ga do strongly. Plane-wave PAW DFT, with no zero-point terms. Learned potentials proposed the structures, r²SCAN+rVV10 converged them, and any other method is a single point on those. RPBE has no dispersion term, so can put a state that dispersion binds, as it does a large adsorbed molecule, far too high. This sort of step hasn't been checked against measurements on surfaces. With two or more ligands on the atom, one search alone can miss a far lower form. "], "members": [{"member": "1", "note": "[Mg with 2 Cl, 2 H] + PEt₃ → [Mg with 2 Cl and 1 PEt₃, 2 H]. PEt₃ is triethylphosphine. By a learned potential, the surface with 2 Cl and 1 PEt₃ on its Mg atom and 2 H on its O atoms is metastable by about 0.4 eV.", "r²SCAN+rVV10": -1.12, "HSE06-D3(BJ)": -1.43, "rev-vdW-DF2": -0.93, "RPBE": 0.28, "ωB97M-V": -1.18}, {"member": "2", "note": "[Mg with 2 Cl and 1 PEt₃, 2 H] + PEt₃ → [Mg with 2 Cl and 2 PEt₃, 2 H]. With 2 Cl and 2 PEt₃, the Mg atom has moved 3.1 Å from its site, and is already partly removed. PEt₃ is triethylphosphine. By a learned potential, the surface with 2 Cl and 2 PEt₃ on its Mg atom and 2 H on its O atoms is metastable by about 0.8 eV. Its own record lists a doubt.", "r²SCAN+rVV10": -0.56, "HSE06-D3(BJ)": -0.63, "rev-vdW-DF2": -0.48, "RPBE": 0.52, "ωB97M-V": -0.65}], "agreement": {"margin": 0.03, "all methods but RPBE": {"on_each_member's_sign": {"agree": 2, "disagree": 0}, "on_each_pair's_order": {"agree": 1, "disagree": 0}}, "all methods": {"on_each_member's_sign": {"agree": 0, "disagree": 2}, "on_each_pair's_order": {"agree": 1, "disagree": 0}}, "HSE06-D3(BJ) against r²SCAN+rVV10": {"on_each_member's_sign": {"agree": 2, "disagree": 0}, "on_each_pair's_order": {"agree": 1, "disagree": 0}, "mean_difference": -0.19, "mean_absolute_difference_as_percent_of_the_mean_size": 22.6, "mean_absolute_difference_in_changes_between_members_as_percent_of_their_mean_size": 42.9}, "rev-vdW-DF2 against r²SCAN+rVV10": {"on_each_member's_sign": {"agree": 2, "disagree": 0}, "on_each_pair's_order": {"agree": 1, "disagree": 0}, "mean_difference": 0.135, "mean_absolute_difference_as_percent_of_the_mean_size": 16.1, "mean_absolute_difference_in_changes_between_members_as_percent_of_their_mean_size": 19.6}, "ωB97M-V against r²SCAN+rVV10": {"on_each_member's_sign": {"agree": 2, "disagree": 0}, "on_each_pair's_order": {"agree": 1, "disagree": 0}, "mean_difference": -0.075, "mean_absolute_difference_as_percent_of_the_mean_size": 8.9, "mean_absolute_difference_in_changes_between_members_as_percent_of_their_mean_size": 5.4}, "RPBE against r²SCAN+rVV10": {"on_each_member's_sign": {"agree": 0, "disagree": 2}, "on_each_pair's_order": {"agree": 1, "disagree": 0}, "mean_difference": 1.24, "mean_absolute_difference_as_percent_of_the_mean_size": 147.6, "mean_absolute_difference_in_changes_between_members_as_percent_of_their_mean_size": 57.1}}}, {"quantity": "the energy for the atom to leave with its ligands, in eV", "methods_and_checks": ["A model of a step in thermal atomic layer etching. Materials and reagents are varied systematically, so this pair needn't be a known or workable etch. Each value is the energy of its equation's right side less the left, so a large positive one is a very unfavourable step. What isn't in square brackets is a gas. Each gas is the one written molecule, though some would condense or form dimers, as those of Al and Ga do strongly. Plane-wave PAW DFT, with no zero-point terms. Learned potentials proposed the structures, r²SCAN+rVV10 converged them, and any other method is a single point on those. RPBE has no dispersion term, so can put a state that dispersion binds, as it does a large adsorbed molecule, far too high. This sort of step hasn't been checked against measurements on surfaces. With two or more ligands on the atom, one search alone can miss a far lower form. "], "members": [{"member": "1", "note": "[Mg with 2 Cl and 1 PEt₃, 2 H] → [vacancy, 2 H] + MgCl₂(PEt₃). By a learned potential, the surface with 2 Cl and 1 PEt₃ on its Mg atom and 2 H on its O atoms is metastable by about 0.4 eV.", "r²SCAN+rVV10": 3.26, "HSE06-D3(BJ)": 3.92, "rev-vdW-DF2": 2.79, "RPBE": 0.92, "ωB97M-V": 3.3}, {"member": "2", "note": "[Mg with 2 Cl and 2 PEt₃, 2 H] → [vacancy, 2 H] + MgCl₂(PEt₃)₂. With 2 Cl and 2 PEt₃, the Mg atom has moved 3.1 Å from its site, and is already partly removed. By a learned potential, the surface with 2 Cl and 2 PEt₃ on its Mg atom and 2 H on its O atoms is metastable by about 0.8 eV. Its own record lists a doubt.", "r²SCAN+rVV10": 2.72, "HSE06-D3(BJ)": 3.4, "rev-vdW-DF2": 2.29, "RPBE": -0.11, "ωB97M-V": 2.89}], "agreement": {"margin": 0.03, "all methods but RPBE": {"on_each_member's_sign": {"agree": 2, "disagree": 0}, "on_each_pair's_order": {"agree": 1, "disagree": 0}}, "all methods": {"on_each_member's_sign": {"agree": 1, "disagree": 1}, "on_each_pair's_order": {"agree": 1, "disagree": 0}}, "HSE06-D3(BJ) against r²SCAN+rVV10": {"on_each_member's_sign": {"agree": 2, "disagree": 0}, "on_each_pair's_order": {"agree": 1, "disagree": 0}, "mean_difference": 0.67, "mean_absolute_difference_as_percent_of_the_mean_size": 22.4, "mean_absolute_difference_in_changes_between_members_as_percent_of_their_mean_size": 3.7}, "rev-vdW-DF2 against r²SCAN+rVV10": {"on_each_member's_sign": {"agree": 2, "disagree": 0}, "on_each_pair's_order": {"agree": 1, "disagree": 0}, "mean_difference": -0.45, "mean_absolute_difference_as_percent_of_the_mean_size": 15.1, "mean_absolute_difference_in_changes_between_members_as_percent_of_their_mean_size": 7.4}, "ωB97M-V against r²SCAN+rVV10": {"on_each_member's_sign": {"agree": 2, "disagree": 0}, "on_each_pair's_order": {"agree": 1, "disagree": 0}, "mean_difference": 0.105, "mean_absolute_difference_as_percent_of_the_mean_size": 3.5, "mean_absolute_difference_in_changes_between_members_as_percent_of_their_mean_size": 24.1}, "RPBE against r²SCAN+rVV10": {"on_each_member's_sign": {"agree": 1, "disagree": 1}, "on_each_pair's_order": {"agree": 1, "disagree": 0}, "mean_difference": -2.58, "mean_absolute_difference_as_percent_of_the_mean_size": 86.5, "mean_absolute_difference_in_changes_between_members_as_percent_of_their_mean_size": 90.7}}}, {"quantity": "the energy of the whole removal from this site, in eV", "methods_and_checks": ["A model of a step in thermal atomic layer etching. Materials and reagents are varied systematically, so this pair needn't be a known or workable etch. Each value is the energy of its equation's right side less the left, so a large positive one is a very unfavourable step. What isn't in square brackets is a gas. Each gas is the one written molecule, though some would condense or form dimers, as those of Al and Ga do strongly. Plane-wave PAW DFT, with no zero-point terms. Learned potentials proposed the structures, r²SCAN+rVV10 converged them, and any other method is a single point on those. RPBE has no dispersion term, so can put a state that dispersion binds, as it does a large adsorbed molecule, far too high. This sort of step hasn't been checked against measurements on surfaces. With two or more ligands on the atom, one search alone can miss a far lower form. "], "members": [{"member": "1", "note": "[surface] + 2 HCl + PEt₃ → [vacancy, 2 H] + MgCl₂(PEt₃).", "r²SCAN+rVV10": -0.24, "HSE06-D3(BJ)": -0.07, "rev-vdW-DF2": -0.13, "RPBE": -0.14, "ωB97M-V": -0.13}, {"member": "2", "note": "[surface] + 2 HCl + 2 PEt₃ → [vacancy, 2 H] + MgCl₂(PEt₃)₂. Its own record lists a doubt.", "r²SCAN+rVV10": -1.33, "HSE06-D3(BJ)": -1.22, "rev-vdW-DF2": -1.1, "RPBE": -0.66, "ωB97M-V": -1.19}], "agreement": {"margin": 0.03, "all methods but RPBE": {"on_each_member's_sign": {"agree": 2, "disagree": 0}, "on_each_pair's_order": {"agree": 1, "disagree": 0}}, "all methods": {"on_each_member's_sign": {"agree": 2, "disagree": 0}, "on_each_pair's_order": {"agree": 1, "disagree": 0}}, "HSE06-D3(BJ) against r²SCAN+rVV10": {"on_each_member's_sign": {"agree": 2, "disagree": 0}, "on_each_pair's_order": {"agree": 1, "disagree": 0}, "mean_difference": 0.14, "mean_absolute_difference_as_percent_of_the_mean_size": 17.8, "mean_absolute_difference_in_changes_between_members_as_percent_of_their_mean_size": 5.5}, "rev-vdW-DF2 against r²SCAN+rVV10": {"on_each_member's_sign": {"agree": 2, "disagree": 0}, "on_each_pair's_order": {"agree": 1, "disagree": 0}, "mean_difference": 0.17, "mean_absolute_difference_as_percent_of_the_mean_size": 21.7, "mean_absolute_difference_in_changes_between_members_as_percent_of_their_mean_size": 11.0}, "ωB97M-V against r²SCAN+rVV10": {"on_each_member's_sign": {"agree": 2, "disagree": 0}, "on_each_pair's_order": {"agree": 1, "disagree": 0}, "mean_difference": 0.125, "mean_absolute_difference_as_percent_of_the_mean_size": 15.9, "mean_absolute_difference_in_changes_between_members_as_percent_of_their_mean_size": 2.8}, "RPBE against r²SCAN+rVV10": {"on_each_member's_sign": {"agree": 2, "disagree": 0}, "on_each_pair's_order": {"agree": 1, "disagree": 0}, "mean_difference": 0.385, "mean_absolute_difference_as_percent_of_the_mean_size": 49.0, "mean_absolute_difference_in_changes_between_members_as_percent_of_their_mean_size": 52.3}}}, {"quantity": "the energy of the whole removal from the bulk crystal, in eV", "methods_and_checks": ["A model of a step in thermal atomic layer etching. Materials and reagents are varied systematically, so this pair needn't be a known or workable etch. Each value is the energy of its equation's right side less the left, so a large positive one is a very unfavourable step. What isn't in square brackets is a gas. Each gas is the one written molecule, though some would condense or form dimers, as those of Al and Ga do strongly. Plane-wave PAW DFT, with no zero-point terms. Learned potentials proposed the structures, r²SCAN+rVV10 converged them, and any other method is a single point on those. RPBE has no dispersion term, so can put a state that dispersion binds, as it does a large adsorbed molecule, far too high. This sort of step hasn't been checked against measurements on surfaces. With two or more ligands on the atom, one search alone can miss a far lower form. "], "members": [{"member": "1", "note": "[Mg's share of the crystal] + 2 HCl + PEt₃ → MgCl₂(PEt₃) + H₂O.", "r²SCAN+rVV10": 0.21, "HSE06-D3(BJ)": 0.29, "rev-vdW-DF2": 0.13, "RPBE": -0.36, "ωB97M-V": 0.26}, {"member": "2", "note": "[Mg's share of the crystal] + 2 HCl + 2 PEt₃ → MgCl₂(PEt₃)₂ + H₂O. Its own record lists a doubt.", "r²SCAN+rVV10": -0.88, "HSE06-D3(BJ)": -0.86, "rev-vdW-DF2": -0.84, "RPBE": -0.88, "ωB97M-V": -0.8}], "agreement": {"margin": 0.03, "all methods but RPBE": {"on_each_member's_sign": {"agree": 2, "disagree": 0}, "on_each_pair's_order": {"agree": 1, "disagree": 0}}, "all methods": {"on_each_member's_sign": {"agree": 1, "disagree": 1}, "on_each_pair's_order": {"agree": 1, "disagree": 0}}, "HSE06-D3(BJ) against r²SCAN+rVV10": {"on_each_member's_sign": {"agree": 2, "disagree": 0}, "on_each_pair's_order": {"agree": 1, "disagree": 0}, "mean_difference": 0.05, "mean_absolute_difference_as_percent_of_the_mean_size": 9.2, "mean_absolute_difference_in_changes_between_members_as_percent_of_their_mean_size": 5.5}, "rev-vdW-DF2 against r²SCAN+rVV10": {"on_each_member's_sign": {"agree": 2, "disagree": 0}, "on_each_pair's_order": {"agree": 1, "disagree": 0}, "mean_difference": -0.02, "mean_absolute_difference_as_percent_of_the_mean_size": 11.0, "mean_absolute_difference_in_changes_between_members_as_percent_of_their_mean_size": 11.0}, "ωB97M-V against r²SCAN+rVV10": {"on_each_member's_sign": {"agree": 2, "disagree": 0}, "on_each_pair's_order": {"agree": 1, "disagree": 0}, "mean_difference": 0.065, "mean_absolute_difference_as_percent_of_the_mean_size": 11.9, "mean_absolute_difference_in_changes_between_members_as_percent_of_their_mean_size": 2.8}, "RPBE against r²SCAN+rVV10": {"on_each_member's_sign": {"agree": 1, "disagree": 1}, "on_each_pair's_order": {"agree": 1, "disagree": 0}, "mean_difference": -0.285, "mean_absolute_difference_as_percent_of_the_mean_size": 52.3, "mean_absolute_difference_in_changes_between_members_as_percent_of_their_mean_size": 52.3}}}]}